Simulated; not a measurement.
{"material": "I4/mmm Sr₂ZnN₂(001) on Cm InGa₃N₄(010) [wurtzite (11-20)]", "family": "junctions of semiconductors and insulators", "design": {"substrate": "InGa3N4", "film": "Sr2ZnN2", "fit": 1}, "method": "One abrupt interface between two stoichiometric slabs in vacuum, at 0 K, with the film strained to the substrate. Indices are on the axes of each space group's standard setting. Each crystal was relaxed beforehand in r²SCAN+rVV10 in VASP. The learned potential PET-MAD ranked its faces and endings, and with D3 chose the arrangement, and but for magnetic metals and some other magnets set the film's thinning and inner displacements and each slab's far face, which DFT holds as they are. r²SCAN+rVV10 in our DFT code (PAW, 480 eV, dipole correction) relaxed up to 6 Å on each side of the interface, and the same atoms of each slab alone, for up to three pairs of endings. The values are those of the pair with the highest work of separation less the cost of its two cuts, which is the potential's less what the bare slabs gain in DFT. Band edges are those of the unstrained bulk crystals in HSE06, plus any spin–orbit shift from r²SCAN in VASP, lined up by the atoms' potentials in each slab's middle, and followed to the interface along any field there.", "check_against_measurements": {"summary": "The valence offsets were compared with published measurements on 103 pairs, whatever face was measured, and the conduction offsets on 40, many of them derived from measured gaps. They were 0.91 and 0.93 eV off (root mean square). Half of the valence offsets were within 0.38 eV, but 19 missed by over 1 eV, and the worst by 3.9 eV. Sorted afterwards, those with a face that is said to be made neutral by a partly filled plane, or with a warning of a field, did no better than predicting no change, and those with a gap of over 6 eV were about 1.2 eV off. The work and the dipole are unchecked. About a fifth of the library was added after this comparison: most of its magnets, ordered alloys and semimetals, every crystal of over 24 atoms, and those with Pr, Nd or a noble gas.", "properties": {"valence offset": {"bar": "missed, with a mean error in a change of 0.92 eV, against a bar of 0.35 and 1.76 for predicting no change", "least_change_taken_as_resolved": "0.95 eV"}, "conduction offset": {"bar": "missed, with a mean error in a change of 0.70 eV, against a bar of 0.35 and 1.42 for predicting no change", "least_change_taken_as_resolved": "0.95 eV"}}}, "known_limit": "Our DFT code often warns that a k-mesh, which is shifted off Γ, lacks the crystal's symmetry. For 107 bulk crystals with that warning, the HSE06 gaps were within 0.1 eV of VASP's. Its effect on the slabs is untested.", "warnings": ["InGa₃N₄ is a small ordered cell, which stands for a crystal whose mixed atoms are usually disordered. Its gap and band edges may differ from a random one's by a few tenths of an eV.", "Nothing tests how far the two crystals would react in time, or whether this interface could be grown. Other faces, endings or oxygen contents can give very different values."], "caution": "Some of these results are doubtful; see the notes after them.", "substrate": {"formula": "InGa3N4", "space_group": "Cm", "lattice_lengths_A": [12.058, 3.263, 5.677], "face": "(010)", "cells_in_the_ending": 1, "outer_planes_before_relaxing": "InGa₃N₄, InGa₃N₄ at 1.6 Å", "on_the_relaxed_bare_face": "each element's outermost atom lies at a depth of 0.0 Å for N, 0.1 Å for In and 0.4 Å for Ga", "hse06_gap_eV": 2.19, "r2scan_rvv10_gap_without_spin_orbit_coupling_eV": 1.36, "spin_orbit_coupling_included": true, "bare_ionisation_energy_eV": 6.17, "bare_electron_affinity_eV": 3.99}, "film": {"formula": "Sr2ZnN2", "space_group": "I4/mmm", "lattice_lengths_A": [3.841, 3.841, 12.784], "face": "(001)", "cells_in_the_ending": 1, "outer_planes_before_relaxing": "SrN, Zn at 2.0 Å", "on_the_relaxed_bare_face": "each element's outermost atom lies at a depth of 0.0 Å for Sr, 0.2 Å for N and 2.0 Å for Zn", "note": "The lattice lengths are the unstrained crystal's, and the bare levels the strained film's.", "hse06_gap_eV": 1.62, "r2scan_rvv10_gap_without_spin_orbit_coupling_eV": 1.08, "spin_orbit_coupling_included": true, "bare_ionisation_energy_eV": 2.3, "bare_electron_affinity_eV": 0.68}, "fit": "4 cells of Sr₂ZnN₂(001) on 1 of InGa₃N₄(010), with [1-10] along [001], in 60.5 Å² and 192 atoms; the film is strained by +4.5% and −1.8% in the plane and −0.2% along its normal", "values": {"valence_offset_eV": -0.35, "conduction_offset_eV": -0.92, "work_of_separation_J_per_m2": 2.13, "shortest_distance_across_A": 2.12, "interface_dipole_eV": -4.22, "alignment": "staggered (type II), with the lower conduction edge in Sr₂ZnN₂ and the higher valence edge in InGa₃N₄"}, "standard_errors": {}, "definitions": {"valence_offset_eV": "The film's valence edge less the substrate's.", "conduction_offset_eV": "The film's conduction edge less the substrate's.", "work_of_separation_J_per_m2": "The energy to part the interface into two relaxed slabs, with the film still strained.", "shortest_distance_across_A": "The shortest distance between an atom of the substrate and one of the film.", "interface_dipole_eV": "How far joining raises the film's levels against the substrate's, from where a common vacuum level puts them."}, "search": ["the learned potential PET-MAD, with D3's dispersion, relaxed 32 placings, and has a work of separation of 2.09 J/m² for this one", "InGa₃N₄ ends, before relaxing and in one cell of its face, in InGa₃N₄, InGa₃N₄ at 1.6 Å", "Sr₂ZnN₂ ends, before relaxing and in one cell of its face, in SrN, Zn at 2.0 Å", "InGa₃N₄'s indices are on its ordered cell's axes, and its (010) is the (11-20) face of its parent wurtzite"], "other_endings": [], "bonding": "shortest distance across 2.12 Å (N–Ga, the film's atom first); contacts within 1.17 times their covalent radii and 0.7 Å of both atoms' shortest: N–Ga 5.0 per nm² at 2.12–2.14 Å, N–In 1.7 per nm² at 2.19 Å, Sr–N 6.6 per nm² at 2.27–2.35 Å", "structure": {"cell_A": [[5.677, 0.0, 0.0], [0.051, 10.665, 0.0], [0.0, 0.0, 60.48]], "symbols": "In Ga Ga Ga N N N N In Ga Ga Ga N N N N In Ga Ga Ga N N N N In Ga Ga Ga N N N N In Ga Ga Ga N N N N In Ga Ga Ga N N N N In Ga Ga Ga N N N N In Ga Ga Ga N N N N In Ga Ga Ga N N N N In Ga Ga Ga N N N N In Ga Ga Ga N N N N In Ga Ga Ga N N N N In Ga Ga Ga N N N N In Ga Ga Ga N N N N Sr N Zn N Sr Sr N Zn N Sr Sr N Zn N Sr Sr N Zn N Sr Sr N Zn N Sr Sr N Zn N Sr Sr N Zn N Sr Sr N Zn N Sr Sr N Zn N Sr Sr N Zn N Sr Sr N Zn N Sr Sr N Zn N Sr Sr N Zn N Sr Sr N Zn N Sr Sr N Zn N Sr Sr N Zn N Sr", "substrate_atoms": 112, "positions_from_the_learned_potential_A": [[2.76, 5.26, 7.18], [1.18, 2.55, 7.48], [2.64, 10.59, 7.45], [1.16, 7.87, 7.53], [2.9, 3.23, 7.24], [0.99, 0.77, 7.03], [2.8, 8.75, 7.37], [0.87, 6.09, 7.19], [5.63, 0.02, 8.7], [3.83, 8.04, 8.84], [5.7, 5.36, 8.77], [3.82, 2.66, 8.82], [5.69, 8.57, 8.9], [3.92, 6.1, 8.73], [0.02, 3.35, 8.83], [3.65, 0.7, 8.84], [2.88, 5.35, 10.43], [0.97, 2.7, 10.5], [2.79, 0.01, 10.48], [0.98, 7.96, 10.51], [2.87, 3.22, 10.48], [1.02, 0.77, 10.41], [2.85, 8.67, 10.49], [0.86, 6.0, 10.45], [0.0, 0.0, 12.09], [3.82, 8.04, 12.09], [5.67, 5.35, 12.09], [3.78, 2.62, 12.09], [0.04, 8.54, 12.09], [3.91, 6.12, 12.09], [5.66, 3.35, 12.09], [3.67, 0.67, 12.09], [2.87, 5.33, 13.72], [0.95, 2.71, 13.72], [2.81, 0.02, 13.72], [0.97, 7.96, 13.72], [2.86, 3.21, 13.72], [1.05, 0.78, 13.72], [2.85, 8.68, 13.72], [0.86, 6.0, 13.72], [0.0, 0.0, 15.35], [3.82, 8.04, 15.35], [5.67, 5.35, 15.35], [3.78, 2.62, 15.35], [0.04, 8.54, 15.35], [3.91, 6.12, 15.35], [5.66, 3.35, 15.35], [3.67, 0.67, 15.35], [2.87, 5.33, 16.99], [0.95, 2.71, 16.99], [2.81, 0.02, 16.99], [0.97, 7.96, 16.99], [2.86, 3.21, 16.99], [1.05, 0.78, 16.99], [2.85, 8.68, 16.99], [0.86, 6.0, 16.99], [0.0, 0.0, 18.62], [3.82, 8.04, 18.62], [5.67, 5.35, 18.62], [3.78, 2.62, 18.62], [0.04, 8.54, 18.62], [3.91, 6.12, 18.62], [5.66, 3.35, 18.62], [3.67, 0.67, 18.62], [2.87, 5.33, 20.25], [0.95, 2.71, 20.25], [2.81, 0.02, 20.25], [0.97, 7.96, 20.25], [2.86, 3.21, 20.25], [1.05, 0.78, 20.25], [2.85, 8.68, 20.25], [0.86, 6.0, 20.25], [0.0, 0.0, 21.88], [3.82, 8.04, 21.88], [5.67, 5.35, 21.88], [3.78, 2.62, 21.88], [0.04, 8.54, 21.88], [3.91, 6.12, 21.88], [5.66, 3.35, 21.88], [3.67, 0.67, 21.88], [2.87, 5.33, 23.51], [0.95, 2.71, 23.51], [2.81, 0.02, 23.51], [0.97, 7.96, 23.51], [2.86, 3.21, 23.51], [1.05, 0.78, 23.51], [2.85, 8.68, 23.51], [0.86, 6.0, 23.51], [0.02, 0.01, 25.19], [3.82, 8.05, 25.16], [5.68, 5.36, 25.16], [3.78, 2.64, 25.15], [5.72, 8.55, 25.1], [3.91, 6.12, 25.14], [5.65, 3.36, 25.09], [3.68, 0.68, 25.1], [2.88, 5.36, 26.81], [0.94, 2.74, 26.72], [2.86, 0.04, 26.75], [0.97, 7.99, 26.74], [2.82, 3.24, 26.77], [1.09, 0.81, 26.82], [2.84, 8.7, 26.79], [0.88, 6.03, 26.79], [0.06, 0.06, 28.47], [3.86, 8.04, 28.4], [5.65, 5.35, 28.41], [3.81, 2.66, 28.37], [5.67, 8.64, 28.21], [3.93, 6.14, 28.39], [5.58, 3.43, 28.17], [3.76, 0.75, 28.25], [3.32, 2.9, 53.45], [0.49, 2.89, 53.18], [0.48, 2.89, 51.35], [0.48, 2.89, 49.53], [3.32, 2.89, 49.35], [0.48, 2.89, 47.03], [3.32, 2.89, 46.83], [3.32, 2.89, 45.0], [3.32, 2.89, 43.17], [0.48, 2.89, 42.97], [3.32, 2.89, 40.65], [0.48, 2.89, 40.45], [0.48, 2.89, 38.62], [0.48, 2.89, 36.79], [3.32, 2.89, 36.59], [0.48, 2.89, 34.29], [3.32, 2.89, 34.02], [3.4, 2.91, 32.2], [3.34, 2.95, 30.37], [0.64, 2.93, 30.36], [3.35, 8.23, 53.45], [0.51, 8.23, 53.18], [0.51, 8.23, 51.35], [0.51, 8.22, 49.53], [3.34, 8.22, 49.35], [0.51, 8.23, 47.03], [3.35, 8.23, 46.83], [3.34, 8.22, 45.0], [3.34, 8.22, 43.17], [0.5, 8.22, 42.97], [3.34, 8.23, 40.65], [0.51, 8.23, 40.45], [0.5, 8.22, 38.62], [0.51, 8.22, 36.79], [3.34, 8.22, 36.59], [0.51, 8.22, 34.29], [3.35, 8.22, 34.04], [3.43, 8.27, 32.23], [3.36, 8.31, 30.41], [0.66, 8.19, 30.4], [0.5, 5.56, 53.45], [3.34, 5.56, 53.18], [3.34, 5.56, 51.35], [3.34, 5.56, 49.53], [0.49, 5.56, 49.35], [3.33, 5.56, 47.03], [0.49, 5.56, 46.83], [0.49, 5.56, 45.0], [0.49, 5.56, 43.17], [3.33, 5.56, 42.97], [0.49, 5.56, 40.65], [3.33, 5.56, 40.45], [3.33, 5.56, 38.62], [3.33, 5.56, 36.79], [0.49, 5.56, 36.59], [3.33, 5.56, 34.29], [0.47, 5.55, 34.04], [0.45, 5.55, 32.23], [0.59, 5.56, 30.4], [3.26, 5.59, 30.51], [0.47, 0.23, 53.45], [3.31, 0.23, 53.18], [3.31, 0.23, 51.35], [3.31, 0.22, 49.53], [0.46, 0.22, 49.35], [3.31, 0.23, 47.03], [0.47, 0.23, 46.83], [0.47, 0.23, 45.0], [0.47, 0.22, 43.17], [3.3, 0.23, 42.97], [0.47, 0.23, 40.65], [3.31, 0.23, 40.45], [3.3, 0.23, 38.62], [3.31, 0.22, 36.79], [0.47, 0.23, 36.59], [3.3, 0.23, 34.31], [0.45, 0.22, 34.14], [0.43, 0.23, 32.35], [0.58, 0.27, 30.57], [3.21, 0.26, 30.46]], "relaxed_positions_A": [[2.76, 5.26, 7.18], [1.18, 2.55, 7.48], [2.64, 10.59, 7.45], [1.16, 7.87, 7.53], [2.9, 3.23, 7.24], [0.99, 0.77, 7.03], [2.8, 8.75, 7.37], [0.87, 6.09, 7.19], [5.63, 0.02, 8.7], [3.83, 8.04, 8.84], [5.7, 5.36, 8.77], [3.82, 2.66, 8.82], [5.69, 8.57, 8.9], [3.92, 6.1, 8.73], [0.02, 3.35, 8.83], [3.65, 0.7, 8.84], [2.88, 5.35, 10.43], [0.97, 2.7, 10.5], [2.79, 0.01, 10.48], [0.98, 7.96, 10.51], [2.87, 3.22, 10.48], [1.02, 0.77, 10.41], [2.85, 8.67, 10.49], [0.86, 6.0, 10.45], [0.0, 0.0, 12.09], [3.82, 8.04, 12.09], [5.67, 5.35, 12.09], [3.78, 2.62, 12.09], [0.04, 8.54, 12.09], [3.91, 6.12, 12.09], [5.66, 3.35, 12.09], [3.67, 0.67, 12.09], [2.87, 5.33, 13.72], [0.95, 2.71, 13.72], [2.81, 0.02, 13.72], [0.97, 7.96, 13.72], [2.86, 3.21, 13.72], [1.05, 0.78, 13.72], [2.85, 8.68, 13.72], [0.86, 6.0, 13.72], [0.0, 0.0, 15.35], [3.82, 8.04, 15.35], [5.67, 5.35, 15.35], [3.78, 2.62, 15.35], [0.04, 8.54, 15.35], [3.91, 6.12, 15.35], [5.66, 3.35, 15.35], [3.67, 0.67, 15.35], [2.87, 5.33, 16.99], [0.95, 2.71, 16.99], [2.81, 0.02, 16.99], [0.97, 7.96, 16.99], [2.86, 3.21, 16.99], [1.05, 0.78, 16.99], [2.85, 8.68, 16.99], [0.86, 6.0, 16.99], [0.0, 0.0, 18.62], [3.82, 8.04, 18.62], [5.67, 5.35, 18.62], [3.78, 2.62, 18.62], [0.04, 8.54, 18.62], [3.91, 6.12, 18.62], [5.66, 3.35, 18.62], [3.67, 0.67, 18.62], [2.87, 5.33, 20.25], [0.95, 2.71, 20.25], [2.81, 0.02, 20.25], [0.97, 7.96, 20.25], [2.86, 3.21, 20.25], [1.05, 0.78, 20.25], [2.85, 8.68, 20.25], [0.86, 6.0, 20.25], [0.0, 0.0, 21.88], [3.82, 8.04, 21.88], [5.67, 5.35, 21.88], [3.78, 2.62, 21.88], [0.04, 8.54, 21.88], [3.91, 6.12, 21.88], [5.66, 3.35, 21.88], [3.67, 0.67, 21.88], [2.87, 5.33, 23.51], [0.95, 2.71, 23.51], [2.81, 0.02, 23.51], [0.97, 7.96, 23.51], [2.86, 3.21, 23.51], [1.05, 0.78, 23.51], [2.85, 8.68, 23.51], [0.86, 6.0, 23.51], [0.02, 0.01, 25.18], [3.82, 8.05, 25.14], [5.67, 5.36, 25.15], [3.78, 2.63, 25.14], [5.72, 8.56, 25.1], [3.91, 6.12, 25.15], [5.65, 3.35, 25.1], [3.68, 0.68, 25.11], [2.87, 5.35, 26.8], [0.94, 2.73, 26.72], [2.85, 0.03, 26.75], [0.96, 7.98, 26.73], [2.82, 3.24, 26.77], [1.09, 0.8, 26.83], [2.84, 8.69, 26.79], [0.87, 6.03, 26.8], [0.06, 0.04, 28.47], [3.87, 8.02, 28.38], [5.65, 5.33, 28.39], [3.81, 2.64, 28.35], [5.68, 8.62, 28.23], [3.92, 6.13, 28.4], [5.59, 3.41, 28.18], [3.75, 0.73, 28.26], [3.33, 2.9, 53.48], [0.49, 2.89, 53.2], [0.49, 2.89, 51.38], [0.49, 2.89, 49.56], [3.32, 2.89, 49.37], [0.49, 2.89, 47.05], [3.33, 2.89, 46.85], [3.33, 2.89, 45.02], [3.33, 2.89, 43.19], [0.49, 2.89, 43.0], [3.33, 2.89, 40.67], [0.49, 2.89, 40.47], [0.49, 2.89, 38.64], [0.49, 2.89, 36.81], [3.32, 2.89, 36.61], [0.49, 2.89, 34.29], [3.34, 2.89, 34.05], [3.4, 2.9, 32.23], [3.34, 2.94, 30.4], [0.62, 2.92, 30.37], [3.36, 8.23, 53.48], [0.52, 8.23, 53.2], [0.52, 8.23, 51.38], [0.52, 8.22, 49.56], [3.35, 8.22, 49.37], [0.51, 8.22, 47.05], [3.35, 8.22, 46.85], [3.35, 8.22, 45.02], [3.35, 8.22, 43.19], [0.51, 8.22, 43.0], [3.35, 8.22, 40.67], [0.51, 8.22, 40.47], [0.51, 8.22, 38.64], [0.51, 8.22, 36.81], [3.35, 8.22, 36.61], [0.52, 8.22, 34.3], [3.36, 8.22, 34.07], [3.42, 8.26, 32.25], [3.35, 8.3, 30.43], [0.64, 8.18, 30.42], [0.51, 5.56, 53.48], [3.35, 5.56, 53.2], [3.34, 5.56, 51.38], [3.34, 5.56, 49.56], [0.5, 5.56, 49.37], [3.34, 5.56, 47.05], [0.5, 5.56, 46.85], [0.5, 5.56, 45.02], [0.5, 5.56, 43.19], [3.34, 5.56, 43.0], [0.5, 5.56, 40.67], [3.34, 5.56, 40.47], [3.34, 5.56, 38.64], [3.34, 5.56, 36.81], [0.5, 5.56, 36.61], [3.34, 5.56, 34.29], [0.48, 5.56, 34.07], [0.46, 5.54, 32.25], [0.58, 5.56, 30.43], [3.26, 5.58, 30.5], [0.48, 0.23, 53.48], [3.32, 0.23, 53.2], [3.32, 0.23, 51.38], [3.32, 0.22, 49.56], [0.47, 0.22, 49.37], [3.31, 0.23, 47.05], [0.48, 0.23, 46.85], [0.47, 0.23, 45.02], [0.48, 0.22, 43.19], [3.31, 0.22, 43.0], [0.47, 0.23, 40.67], [3.31, 0.23, 40.47], [3.31, 0.23, 38.64], [3.31, 0.22, 36.81], [0.47, 0.22, 36.61], [3.31, 0.23, 34.31], [0.45, 0.22, 34.17], [0.43, 0.23, 32.37], [0.58, 0.27, 30.59], [3.21, 0.25, 30.47]], "largest_force_eV_per_A": 0.034}, "notes_on_the_results": {"warnings": ["Alone, the slab of Sr₂ZnN₂ has states deep in its gap, as a face that isn't fully reconstructed does. Its bare levels, the dipole and the work may therefore be far from a real surface's, and so may the line-up where the crystals hardly bond."]}, "run_times": ["structure search with the learned potential PET-MAD and D3 (192 atoms): 468 s on 16 vCPUs (AMD EPYC).", "r²SCAN+rVV10 potentials and edges of a bulk crystal in our DFT code, 2 runs (5 to 8 atoms): 4 to 13 s each on 16 vCPUs (AMD EPYC).", "HSE06 band edges of a bulk crystal in our DFT code, 2 runs (5 to 8 atoms): 6 to 9 s each on 16 vCPUs (AMD EPYC, Intel Xeon).", "r²SCAN+rVV10 relaxation of a slab in our DFT code, 3 runs (80 to 192 atoms): 73 to 730 s each on 16 vCPUs (AMD EPYC, Intel Xeon).", "r²SCAN+rVV10 single point of a slab in our DFT code, 3 runs (80 to 192 atoms): 67 to 273 s each on 16 vCPUs (AMD EPYC, Intel Xeon)."]}